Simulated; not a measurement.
{"series": "The slip by 1/6[1 1 -2] on (1 1 1) in L1₂ Cu3Au, by normal strain", "what_changes": "the normal strain", "about": "These values are gathered from the members' own records, and the series may have further members that aren't given here. A pair of members is compared in the methods that have both. The methods disagree on it if two put it in opposite orders, each by more than any stated margin, and it's otherwise too close to tell if one is within that margin. Signs are counted likewise. A percentage is null where the mean size is within the margin. Agreement between methods doesn't show that they're right.", "quantities": [{"quantity": "the highest energy on the straight path, in mJ/m²", "methods_and_checks": [{"for": ["−3% of normal strain", "+3% of normal strain"], "about": "r²SCAN relaxed a member in the DFT code, with plane waves and PAW, and any other functional is a single point on that structure, scaled to its own volume but for HSE06 and TASK. The strain lies along the normal, with the plane's lattice held. Every functional's energy is at r²SCAN's constant normal stress, and counts the work done against that, which is most of the strain's effect, so their agreement on it says little. The energy of slip hasn't been checked against measurements. The effect of strain or of carriers hasn't been checked against measurements."}, {"for": ["none"], "about": "r²SCAN relaxed a member in the DFT code, with plane waves and PAW, and any other functional is a single point on that structure, scaled to its own volume but for HSE06 and TASK. The energy of slip hasn't been checked against measurements."}], "members": [{"member": "−3% of normal strain", "r2SCAN": 258.0, "PBEsol": 262.0, "RPBE": 224.0, "LDA": 274.0}, {"member": "none", "r2SCAN": 197.0, "PBEsol": 201.0, "RPBE": 159.0, "LDA": 214.0}, {"member": "+3% of normal strain", "r2SCAN": 149.0, "PBEsol": 153.0, "RPBE": 109.0, "LDA": 167.0}], "agreement": {"margin": 5.0, "all methods": {"on_each_member's_sign": {"agree": 3, "disagree": 0}, "on_each_pair's_order": {"agree": 3, "disagree": 0}}, "PBEsol against r2SCAN": {"on_each_member's_sign": {"agree": 3, "disagree": 0}, "on_each_pair's_order": {"agree": 3, "disagree": 0}, "mean_difference": 4.0, "mean_absolute_difference_as_percent_of_the_mean_size": 2.0, "mean_absolute_difference_in_changes_between_members_as_percent_of_their_mean_size": 0.0}, "RPBE against r2SCAN": {"on_each_member's_sign": {"agree": 3, "disagree": 0}, "on_each_pair's_order": {"agree": 3, "disagree": 0}, "mean_difference": -37.3, "mean_absolute_difference_as_percent_of_the_mean_size": 18.5, "mean_absolute_difference_in_changes_between_members_as_percent_of_their_mean_size": 5.5}, "LDA against r2SCAN": {"on_each_member's_sign": {"agree": 3, "disagree": 0}, "on_each_pair's_order": {"agree": 3, "disagree": 0}, "mean_difference": 17.0, "mean_absolute_difference_as_percent_of_the_mean_size": 8.4, "mean_absolute_difference_in_changes_between_members_as_percent_of_their_mean_size": 1.8}}}]}